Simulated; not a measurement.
{"formula": "RbTa3O6(SeO3)2", "space_group": "P-3m1", "property": "band gap", "method": {"name": "HSE06, without phonons or spin–orbit coupling, but for the values that name the coupling", "program": "dft"}, "notes": ["The change that spin–orbit coupling makes to the gap is from HSE06 made self-consistent with it."], "structure": {"cell": {"a": 5.541, "c": 10.299}, "sites": [["Rb", "1a", 0, 0, 0], ["Ta", "1b", 0, 0, 0.5], ["Ta", "2d", "1/3", "2/3", 0.2941], ["Se", "2d", "1/3", "2/3", 0.7594], ["O", "6i", 0.1657, 0.8343, 0.3877], ["O", "6i", 0.4926, 0.5074, 0.8352]], "relaxed_in": "r²SCAN", "starting_structure": "a guess, made by putting other elements into another crystal's structure, and relaxing or resizing it with learned potentials"}, "values": {"band_gap_eV": 4.18, "gap_type": "direct", "valence_top_at": "Γ", "conduction_bottom_at": "Γ", "least_direct_gap_eV": 4.18, "band_gap_with_spin_orbit_eV": 4.11, "least_direct_gap_with_spin_orbit_eV": 4.11}, "ground_state": {"method": "r²SCAN", "program": "dft", "energy_above_hull_meV_per_atom": 0, "band_gap_eV": 3.17, "band_gap_with_spin_orbit_eV": 3.08, "magnetic_order": "none"}, "notes_on_the_results": {"on_the_method": {"known_error": "In our tests on 35 oxides of early transition metals to which it gave over 4 eV, HSE06's gap was always wider than the measured one, mostly an edge of absorption, by 1.0 eV on average."}}, "run_times": {"this_property": ["HSE06 single point with band energies (18 atoms, 36 k-points, bands at 4 k-points): 39 s on 16 vCPUs (AMD EPYC).", "HSE06 single point (18 atoms, 18 k-points): 14 s on 16 vCPUs (AMD EPYC).", "HSE06+SOC single point (18 atoms, 18 k-points): 53 s on 16 vCPUs (AMD EPYC).", "Together these used 28 vCPU-minutes."]}}